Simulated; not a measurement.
{"formula": "Cs2Ti6O13", "space_group": "C2/m", "property": "effective masses", "method": {"name": "r²SCAN without spin–orbit coupling or phonons, as the bare bands' conductivity masses, averaged over each edge's carriers at 300 K", "program": "The DFT code and BoltzTraP2 26.3.1"}, "notes": ["A carrier's mass is the harmonic mean over directions.", "The distance to the next band is the least at one k-point, among the states within 0.1 eV of the edge.", "Coordinates of k are in the reciprocal axes of the conventional cell.", "The remaining notes are on the crystal's structure and ground state.", "The gap in r²SCAN is typically 20 to 30% too narrow, by our tests."], "caution": "Some of these results are doubtful; see the notes after them.", "structure": {"cell": {"a": 16.5, "b": 3.837, "c": 9.125, "beta": 101.89}, "sites": [["Cs", "4i", 0.4577, 0, 0.266], ["Ti", "4i", 0.1142, 0, 0.092], ["Ti", "4i", 0.1786, 0, 0.4363], ["Ti", "4i", 0.2362, 0, 0.7851], ["O", "2a", 0, 0, 0], ["O", "4i", 0.0883, 0, 0.2854], ["O", "4i", 0.1455, 0, 0.6129], ["O", "4i", 0.1723, 0, 0.9168], ["O", "4i", 0.2373, 0, 0.2354], ["O", "4i", 0.2963, 0, 0.5722], ["O", "4i", 0.3589, 0, 0.8956]], "relaxed_in": "r²SCAN", "starting_structure": "a guess, made by putting other elements into another crystal's structure, and relaxing or resizing it with learned potentials"}, "values": {"electron_mass_mₑ": 4.1, "electron_masses_by_direction_mₑ": {"along b": 2.0, "at 7° from c": 7.8, "at 7° from the normal to the bc plane": 11}, "electron_density_of_states_mass_mₑ": 4.3, "effective_density_of_conduction_states_at_300_K_per_cm3": 2.2e+20, "conduction_bottom_at": "Γ", "distance_to_the_next_conduction_band_eV": 0.02, "hole_mass_mₑ": 3.6, "hole_masses_by_direction_mₑ": {"along b": 1.8, "at 15° from a": 5.9, "at 15° from the normal to the ab plane": 9.8}, "hole_density_of_states_mass_mₑ": 4.4, "effective_density_of_valence_states_at_300_K_per_cm3": 2.3e+20, "valence_top_at": "zone-boundary point k = (0.5, 0.5, −0.5)", "distance_to_the_next_valence_band_eV": 0.01}, "ground_state": {"method": "r²SCAN", "program": "dft", "energy_above_hull_meV_per_atom": 3, "magnetic_order": "none"}, "notes_on_the_results": {"on_the_method": {"known_error": "We have no test on bands as narrow as its electrons' and holes', whose masses depend strongly on the functional, and whose real carriers often hop as small polarons."}}, "run_times": {"this_property": ["r²SCAN single point with band energies, 5 runs (21 atoms, 36 k-points): from 8 s (bands at 60 k-points) to 44 s (bands at 320 k-points) on 16 vCPUs (Intel Xeon), summing to 2.5 min.", "BoltzTraP2, band interpolation and Boltzmann transport (21 atoms, 9 bands, 474 irreducible k-points): 7 s on 4 vCPUs (Intel Xeon).", "Together these used 41 vCPU-minutes."]}}